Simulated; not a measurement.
{"film": "amorphous In–Ga–Zn oxide (In:Ga:Zn = 1:2:1)", "defect": "one added O", "series": "Added O atoms in amorphous In–Ga–Zn oxide (In:Ga:Zn = 1:2:1), from site to site", "method": "Plane-wave PAW DFT in our DFT code, at the one k-point (¼, ¼, ¼) and at the film's own fixed lattice. r²SCAN found the structures, with the middle of a smooth cutoff at 330 eV in the searches and then at 540 eV. HSE06, DD-PBE0 and HISS are single points at those structures, at 510 eV. DD-PBE0 has 1/ε∞ = 0.287 of exact exchange, by the film's calculated ε∞, and HISS is a double range-separated hybrid. An even number of electrons was relaxed without spin, and then tested for a lower magnetic state in r²SCAN, but in the hybrids only at a peroxide's saddles with a narrow gap. \"HSE06, relaxed\" is no single point, but has each structure converged again in HSE06. At each charge DFT relaxed starting structures about the site. Where a first round of those gave a form of the wanted sort, with an even number of electrons, a learned potential proposed more. The lowest form of that sort was taken, which needn't be the lowest in the cell. Where hops were searched, it then settled, step by step, into any lower minimum that it reaches with its charge kept, either over less than 0.2 eV or, if that minimum is no hop away, by a way no higher than its lowest hop. The film wasn't annealed about it. At −2 the added O is an oxide ion like the rest, and is taken to be the one that is left over when all O are matched to the perfect film's sites by the least movement. At 0 two O are bonded, as a peroxide. The first starts lay within about 3.5 Å of the chosen O, and were followed wherever they relaxed to. The charge −1, which has one hole within 4.2 Å of the added O, was searched from their forms. A single hole counts as trapped if two atoms have at least 0.45 of its spin in r²SCAN, by Hirshfeld's moments. r²SCAN tends to spread a hole, and to distort the film too little about it. It may find none where a hybrid would, and the hybrids' single points may bind one too weakly. That, or a missed form, would make the correlation energy U too low. So a hole was also relaxed in HSE06 directly, with the metals pushed back from one O near the defect, and the spin set there. It began from r²SCAN's lowest minimum, or from the form with no hole, and r²SCAN's starts may include its result. In \"HSE06, relaxed\", levels and comparisons between sites take the lower of the two forms, unless that hole went over 4.2 Å away. Where it's over 0.1 eV the lower, those comparisons leave out the other methods' values that involve this charge, as a film's means always do. They leave out those values in every method where HSE06's hole didn't stay at the defect, and r²SCAN's lies over 0.2 eV above one that spread or went elsewhere. A hop moves the defect by over 1.5 Å, or changes which anions are bonded to each other. It keeps its charge all the way, and in r²SCAN has a barrier back of at least 0.15 eV. Ways on which the charge leaves for a band weren't aimed at, and don't count. An oxide ion often moves by pushing on the next, so any O within 3 Å of it may make that move. But where the spare's own place moves no more than 1.5 Å, it's called a rearrangement, and isn't ranked among the ion's hops. A peroxide's paths were searched without spin, so a lower one on which its two holes part would be missed. A hop's barrier is r²SCAN's highest saddle over the start, with no zero-point energy or correction for images. Where it has several, those within 0.1 eV of that one were tested too, and some lower ones, as where its prefactor is large. So was every saddle at which a peroxide's bond is over 1.6 Å long, or shared with a third O, as the hybrids raise those. Its rate adds the waiting time over any of them that lengthens the wait by a quarter or more in some method. An untested one may still be the slowest. A rate is along that one way, and counts no time in any minimum but the start. A hop's end may fall further. A single hop may be undone, so these aren't the activation energies of diffusion. Climbing-image nudged elastic bands (NEBs) ran towards the likeliest neighbouring minima. A saddle was sought at each hump, and any that converged was relaxed down both sides, until saddles, or NEBs with no hump, joined the two ends, or a few rounds had run. The lowest hops found are given, with each sort of end in turn. Rates are from harmonic transition-state theory with quantum modes and no thermal expansion, times Skodje and Truhlar's tunnelling factor for a parabolic barrier. A prefactor is one saddle's rate divided by exp(−barrier/kT), so it includes the zero-point energy, which the barrier leaves out. Every method's rate has r²SCAN's prefactor, in which any other mode within 15 cm⁻¹ of zero counts as 15. The modes are the whole cell's, at the lower cutoff. Structures and charges are r²SCAN's. A way that was still unjoined after a few rounds of NEBs was dropped, unless those put it under every joined hop, in which case more were run. In, Ga and Zn count as bonded to O, F or N within 2.65, 2.35 and 2.5 Å, and to Cl within 0.35 more. Two anions are bonded within 2.1 Å, or 2.3 with Cl. A metal's count of O leaves out an added O₂. Its bond to O is broken or made if it passes that length by 0.15 Å on both sides.", "film's_making": "The film is modelled by 8 cubic, periodic and stoichiometric cells of 171 atoms, with no surface and no hydrogen of their own. A learned potential cooled each from a melt, at 10 K/ps from 1,900 to 700 K, at no pressure. r²SCAN relaxed the cells to zero pressure, though a cube keeps a shear stress of about 1 GPa, and aged them: it put a vacancy (neutral, and +2) or a proton at each O, or a hydride beside each metal atom, relaxed, undid that and relaxed again, and kept any form that was over 0.04 eV lower with no O–O or metal–metal bond. A wider search can still find lower ones. A sputtered or ALD film isn't made so, and its structure may differ.", "known_errors": "At 14 sites of seven such defects in two compositions, r²SCAN's search was repeated with about twice the starts and paths. Two, of F and Cl in an O's place, found lower starts and hadn't ended. Of the others' 14 lowest barriers, eight stayed within 0.05 eV, and six fell, by 3 to 23%, so a lower hop is often missed. Converged again in cells four times as large, in r²SCAN at the lower cutoff, 13 barriers moved by 0.06 eV (root mean square; 4% of their mean), and one of them by about 20%. Another, which moves 26 atoms, didn't converge there. At the same structures, 94 r²SCAN barriers, none of them O₂'s, differed in VASP by 0.05 eV (root mean square; 4% of their mean), and the oxide ion's by 9%. Against the RPA at the same structures, 131 barriers of F, Cl, N₂ and the oxide ion differed by 8% in r²SCAN, 4% in HSE06, 5% in DD-PBE0 and 14% in HISS (root mean squares, over their mean of 1.3 eV). But 31 of a peroxide were on average 5% under the RPA's in r²SCAN, and 28% over it in HSE06, 33% in DD-PBE0 and 55% in HISS. These defects' prefactors weren't tested, and nor was the harmonic approximation.", "lab_check": "We know of no measured barrier or rate that is surely this defect's, so these values are unchecked.", "cell": {"atoms": "In18 Ga36 Zn18 O99", "side_Å": 12.86, "film's_density_g/cm³": 5.66}, "site": "cell 1, site 136, an O that was chosen at random, apart from its cell's others", "charges": [{"charge": "−2", "start": {"it_is": "an oxide ion", "its_anions": [{"atom": "O", "its_metals_(and_how_many_O_each_has)": "Ga at 1.99 Å (6 O), In at 2.16 Å (6 O), In at 2.17 Å (6 O), Zn at 2.32 Å (5 O)", "Bader_charge_e": -1.31}]}, "other_charges'_lowest_forms,_with_electrons_at_the_conduction_edge": {"0": {"away_Å": 6.4, "over_this_start,_with_that_move_but_no_barrier_eV": {"r²SCAN": 2.73, "HSE06": 3.07, "DD-PBE0": 3.97, "HISS": 3.82, "HSE06, relaxed": 3.11}}, "−1": {"away_Å": 0.3, "over_this_start,_with_that_move_but_no_barrier_eV": {"HSE06, relaxed": 1.9}}}, "search": "22 relaxations at neighbouring places, 16 NEBs and 18 saddles, some of which may be the same", "hops": [{"hop": "the spare oxide ion moves on", "the_spare's_place_moves,_whichever_O_takes_it,_by_Å": 2.48, "saddles_on_the_way": 2, "film's_change": {"furthest_move": "O by 2.48 Å", "move_over_0.5_Å": "11 O, 3 Ga and 1 In", "bonds_broken": "1 In–O, 3 Ga–O and 2 Zn–O", "bonds_made": "2 In–O, 4 Ga–O and 1 Zn–O"}, "saddle": {"its_unstable_mode_moves_most": "O", "moving_O's_metals": "Zn at 1.94 Å (4 O), In at 2.10 Å (6 O), In at 2.24 Å (7 O)", "atoms_within_3.5_Å_of_the_moving_O_xyz": "O 0.00 0.00 0.00; Zn 0.08 -0.70 -1.80; In -1.41 1.47 0.52; In 1.45 -1.35 1.06; O -0.01 -0.51 2.51; O 1.98 -1.15 -1.26; Ga -1.47 -1.43 1.74; O -2.08 1.18 -1.48; Ga 1.43 2.43 0.58; O 0.03 2.26 2.01; O -0.20 -2.82 1.20; O -0.02 3.03 -0.56; O -2.63 -1.75 0.33; O -2.68 0.20 1.89; O 2.56 1.89 -0.86; O 0.20 0.56 -3.26; In -0.63 2.27 -2.51; O -0.95 -2.20 -2.52", "imaginary_wavenumber_cm⁻¹": 75}, "end": {"it_is": "an oxide ion", "its_anions": [{"atom": "O", "its_metals_(and_how_many_O_each_has)": "Zn at 1.97 Å (4 O), Ga at 1.99 Å (6 O), Ga at 2.02 Å (6 O), In at 2.34 Å (7 O)", "Bader_charge_e": -1.34}]}, "end_over_the_start_eV": {"r²SCAN": 0.48, "HSE06": 0.57, "DD-PBE0": 0.6, "HISS": 0.64, "HSE06, relaxed": 0.55}, "barrier_eV": {"r²SCAN": 1.07, "HSE06": 1.12, "DD-PBE0": 1.14, "HISS": 1.15, "HSE06, relaxed": 1.13}, "barrier's_range_across_methods": {"eV": 0.09, "percent_of_their_mean": 8}, "zero-point_change_eV": -0.02, "rates": {"100 °C": {"prefactor_THz": 36.0, "log10_of_the_rate_per_second": {"r²SCAN": -0.8, "HSE06": -1.6, "DD-PBE0": -1.8, "HISS": -2.0, "HSE06, relaxed": -1.6}, "range_in_decades": 1.2}, "250 °C": {"prefactor_THz": 35.0, "log10_of_the_rate_per_second": {"r²SCAN": 3.3, "HSE06": 2.8, "DD-PBE0": 2.6, "HISS": 2.5, "HSE06, relaxed": 2.7}, "range_in_decades": 0.8}, "400 °C": {"prefactor_THz": 35.0, "log10_of_the_rate_per_second": {"r²SCAN": 5.6, "HSE06": 5.2, "DD-PBE0": 5.0, "HISS": 4.9, "HSE06, relaxed": 5.1}, "range_in_decades": 0.6}}, "notes": ["Much of the cell rearranges on the way, so its barrier and prefactor may depend strongly on the cell's size."]}, {"hop": "the spare oxide ion moves on", "the_spare's_place_moves,_whichever_O_takes_it,_by_Å": 6.11, "saddles_on_the_way": 1, "film's_change": {"furthest_move": "O by 1.72 Å", "move_over_0.5_Å": "7 O and 1 Ga", "bonds_broken": "1 In–O, 4 Ga–O and 2 Zn–O", "bonds_made": "2 In–O, 5 Ga–O and 1 Zn–O"}, "saddle": {"its_unstable_mode_moves_most": "O", "moving_O's_metals": "Ga at 1.83 Å (5 O), In at 2.11 Å (6 O), Ga at 2.33 Å (6 O)", "atoms_within_3.5_Å_of_the_moving_O_xyz": "O 0.00 0.00 0.00; Ga 0.69 1.18 1.22; In -0.51 -1.59 -1.29; Ga 0.79 1.48 -1.62; Ga 0.70 -2.00 1.35; O 0.64 -0.48 2.47; O 0.39 2.57 -0.19; O 0.84 -0.37 -2.47; O -2.21 -0.36 -1.60; O 1.48 -2.36 -0.48; Ga -2.83 0.31 0.01; O 2.53 0.95 -0.93; O -0.83 -2.75 0.48; Ga 2.46 -0.99 -1.33; O -2.55 -0.77 1.53; O -0.39 2.15 2.41; In -1.46 0.46 2.96; O 2.28 1.77 1.86; O -2.76 1.79 1.05"}, "end": {"it_is": "an oxide ion", "its_anions": [{"atom": "O", "its_metals_(and_how_many_O_each_has)": "Ga at 1.89 Å (6 O), Zn at 1.99 Å (4 O), In at 2.10 Å (6 O)", "Bader_charge_e": -1.3}]}, "end_over_the_start_eV": {"r²SCAN": 0.83, "HSE06": 0.97, "DD-PBE0": 1.06, "HISS": 1.3, "HSE06, relaxed": 0.96}, "barrier_eV": {"r²SCAN": 1.39, "HSE06": 1.45, "DD-PBE0": 1.5, "HISS": 1.64, "HSE06, relaxed": 1.43}, "barrier's_range_across_methods": {"eV": 0.26, "percent_of_their_mean": 17}, "notes": ["It has no rates, as the start or the saddle has another imaginary mode, or the saddle none."]}], "barriers_of_the_other_hops_that_were_found,_in_r²SCAN_at_the_lower_cutoff_eV": [1.39, 1.45, 2.04]}, {"charge": "0", "start": {"it_is": "a peroxide ion", "bonds": ["O–O at 1.487 Å"], "its_anions": [{"atom": "O", "its_metals_(and_how_many_O_each_has)": "Ga at 1.89 Å (4 O), Zn at 1.92 Å (4 O)", "Bader_charge_e": -0.72}, {"atom": "O", "its_metals_(and_how_many_O_each_has)": "Ga at 1.90 Å (5 O), Ga at 2.30 Å (6 O)", "Bader_charge_e": -0.68}]}, "other_charges'_lowest_forms,_with_electrons_at_the_conduction_edge": {"−1": {"away_Å": 6.5, "over_this_start,_with_that_move_but_no_barrier_eV": {"HSE06, relaxed": -1.21}}, "−2": {"away_Å": 6.4, "over_this_start,_with_that_move_but_no_barrier_eV": {"r²SCAN": -2.73, "HSE06": -3.07, "DD-PBE0": -3.97, "HISS": -3.82, "HSE06, relaxed": -3.11}}}, "search": "36 relaxations at neighbouring places, 22 NEBs and 27 saddles, some of which may be the same", "hops": [{"hop": "the O–O bond passes to another pair of O", "saddles_on_the_way": 2, "film's_change": {"furthest_move": "O by 2.21 Å", "move_over_0.5_Å": "3 O and 1 Zn", "bonds_broken": "3 In–O, 1 Ga–O and 1 Zn–O", "bonds_made": "2 In–O, 1 Ga–O and 1 Zn–O"}, "saddle": {"its_unstable_mode_moves_most": "O", "bonds": ["O–O at 2.058 Å", "O–O at 1.832 Å"], "its_anions": [{"atom": "O", "its_metals_(and_how_many_O_each_has)": "Ga at 1.92 Å (5 O), Ga at 1.95 Å (5 O), Zn at 2.10 Å (5 O)", "Bader_charge_e": -1.09}, {"atom": "O", "its_metals_(and_how_many_O_each_has)": "Ga at 1.88 Å (4 O), Ga at 1.95 Å (4 O), In at 2.36 Å (6 O)", "Bader_charge_e": -0.99}, {"atom": "O", "its_metals_(and_how_many_O_each_has)": "Zn at 2.01 Å (5 O), Ga at 2.03 Å (5 O)", "Bader_charge_e": -0.69}], "moving_O's_metals": "Zn at 2.01 Å (5 O), Ga at 2.03 Å (5 O)", "atoms_within_3.5_Å_of_the_moving_O_xyz": "O 0.00 0.00 0.00; O -0.64 0.46 1.65; Zn 0.02 1.37 -1.47; Ga -0.41 -1.71 -1.00; O 0.86 -0.52 -1.80; Ga 0.87 -0.47 2.46; O 2.27 0.10 1.47; Ga -0.54 2.33 1.49; O -1.59 -2.32 0.28; In -2.62 -0.76 1.26; O -0.74 2.91 -0.30; O 1.11 -2.75 -0.60; Zn 2.81 1.45 0.11; Ga 2.51 -1.45 -1.31; O 1.77 2.31 -1.28; O 0.87 -2.28 2.14; O -1.65 1.45 -2.45; O -3.26 0.14 -0.58; O -1.69 -1.69 -2.40", "imaginary_wavenumber_cm⁻¹": 245}, "end": {"it_is": "a peroxide ion", "bonds": ["O–O at 1.489 Å"], "its_anions": [{"atom": "O", "its_metals_(and_how_many_O_each_has)": "In at 2.17 Å (6 O), Zn at 2.20 Å (5 O)", "Bader_charge_e": -0.68}, {"atom": "O", "its_metals_(and_how_many_O_each_has)": "Ga at 1.88 Å (5 O), Ga at 1.93 Å (4 O)", "Bader_charge_e": -0.75}]}, "end_over_the_start_eV": {"r²SCAN": 0.45, "HSE06": 0.45, "DD-PBE0": 0.47, "HISS": 0.56, "HSE06, relaxed": 0.45}, "barrier_eV": {"r²SCAN": 0.87, "HSE06": 1.24, "DD-PBE0": 1.33, "HISS": 1.61, "HSE06, relaxed": 1.26}, "barrier's_range_across_methods": {"eV": 0.74, "percent_of_their_mean": 59}, "zero-point_change_eV": -0.06, "rates": {"100 °C": {"prefactor_THz": 9.0, "log10_of_the_rate_per_second": {"r²SCAN": 1.2, "HSE06": -3.9, "DD-PBE0": -5.0, "HISS": -8.8, "HSE06, relaxed": -4.0}, "range_in_decades": 10.0}, "250 °C": {"prefactor_THz": 6.7, "log10_of_the_rate_per_second": {"r²SCAN": 4.5, "HSE06": 0.8, "DD-PBE0": 0.0, "HISS": -2.7, "HSE06, relaxed": 0.7}, "range_in_decades": 7.2}, "400 °C": {"prefactor_THz": 5.9, "log10_of_the_rate_per_second": {"r²SCAN": 6.3, "HSE06": 3.5, "DD-PBE0": 2.8, "HISS": 0.7, "HSE06, relaxed": 3.3}, "range_in_decades": 5.6}}}], "barriers_of_the_other_hops_that_were_found,_in_r²SCAN_at_the_lower_cutoff_eV": [1.04, 1.2, 1.38, 1.39, 1.4], "notes": ["r²SCAN's search also met a minimum 0.24 eV under the start, with the defect 3.9 Å away and 7 of the atoms moved by over 0.5 Å.", "In r²SCAN, HSE06, DD-PBE0, HISS and relaxed HSE06, another charge's lowest form lies under the top of every hop that was found, so it may sooner change its charge in a film that has free electrons. Doing so in place may take more."]}], "note_on_the_runs": "A run of rough relaxations has up to four, with the time of all and the steps of the longest.", "run_times": ["rough r²SCAN relaxations of a search, in our DFT code, 15 runs (172 atoms): 462 to 2,251 s each on 4 vCPUs (AMD EPYC, Intel Xeon).", "rough r²SCAN bands, with their saddles and descents, in our DFT code, 38 runs (172 atoms): 247 to 9,431 s each on 4 vCPUs (AMD EPYC, Intel Xeon).", "r²SCAN saddle search and single point, in our DFT code, 3 runs (172 atoms): 645 to 939 s each on 8 vCPUs (Intel Xeon).", "single points in HSE06, DD-PBE0, HISS, with the search for lower states, in our DFT code, 4 runs (172 atoms): 39 to 76 s each on one H100.", "HSE06 saddle search and single point, in our DFT code, 2 runs (172 atoms): 37 to 38 s each on one H100.", "r²SCAN relaxation and single point, in our DFT code, 3 runs (172 atoms): 556 to 729 s each on 8 vCPUs (Intel Xeon).", "HSE06 relaxation and single point, in our DFT code, 3 runs (172 atoms): 26 to 28 s each on one H100.", "the whole cell's rough r²SCAN force constants, by finite differences, in our DFT code, 4 runs (172 atoms): 11,776 to 29,149 s each on 4 vCPUs (AMD EPYC, Intel Xeon).", "single points in HSE06, DD-PBE0, HISS, with the search for lower states, in our DFT code, 2 runs (172 atoms): 789 to 1,294 s each on 16 vCPUs (AMD EPYC, Intel Xeon).", "HSE06 saddle search and single point, in our DFT code (172 atoms): 835 s on 16 vCPUs (AMD EPYC).", "the whole cell's rough r²SCAN force constants, by finite differences, in our DFT code, 2 runs (172 atoms): 182 to 234 s each on one H100.", "single points in r²SCAN, HSE06, DD-PBE0, HISS, with the search for lower states, in our DFT code, 2 runs (172 atoms): 40 to 47 s each on one H100."]}